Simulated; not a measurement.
{"formula": "CuMnCr4Se8", "space_group": "F-43m", "property": "magnetic ground state among collinear orders", "method": {"name": "r²SCAN", "program": "dft", "known_error": "On metals of V to Ni other than oxides and halides in our tests, it told rightly whether a magnet has a net moment or is an antiferromagnet in 82 of 96, made strong magnets' net moments 14% too large on average, and gave moments to 13 of 22 that have no magnetic order. Its competing phases and elements may have used one too. Put on one zero, their energies agreed within 0.13 meV per atom in nine of ten, but about one magnetic run in fifty ended in another state."}, "notes": ["The moments are spins alone, and a site's is that within a sphere whose radius is about 0.4 of its atom's shortest bond.", "A label such as Se1 counts that element's sites, in the structure's order.", "The polarisation is averaged over about 0.1 eV.", "Without a U, r²SCAN can turn an insulating sulfide or selenide with moments into a metal, as r²SCAN did GaV₄S₈ in our tests, though most such metals had no gap in HSE06 either.", "r²SCAN can give a metal moments that are too large, or that the real one lacks, and can choose the wrong order."], "caution": "Some of these results are doubtful; see the notes after them.", "values": {"magnetic_order": "ferromagnetic", "kind_of_order_is_decided_in_this_method": true, "net_moment_μB_per_formula_unit": 16.0, "magnetisation_T": 0.64, "site_moments_μB": {"Cu": -0.17, "Mn": 4.1, "Cr": 2.97, "Se1": -0.13, "Se2": -0.15}, "spin_polarisation_at_fermi_level_percent": 100, "whole_band_gap_of_the_insulating_spin_eV": 1.56, "list_of_orders": [{"order": "parallel spins", "energy_meV_per_magnetic_atom": 0}, {"order": "spins opposed in half of the Cr–Cr pairs at 3.66 Å, none at 3.78 Å and 1/4 of the Cr–Mn pairs at 4.37 Å", "energy_meV_per_magnetic_atom": 39}, {"order": "spins opposed in half of the Cr–Cr pairs at 3.66 Å, half at 3.78 Å and 1/4 of the Cr–Mn pairs at 4.37 Å", "energy_meV_per_magnetic_atom": 46}, {"order": "Cr opposed to Mn (spins opposed in none of the Cr–Cr pairs at 3.66 Å, none at 3.78 Å and all of the Cr–Mn pairs at 4.37 Å)", "energy_meV_per_magnetic_atom": 63}]}, "structure": {"cell": {"a": 10.514}, "sites": [["Cu", "4a", 0, 0, 0], ["Mn", "4c", 0.25, 0.25, 0.25], ["Cr", "16e", 0.6271, 0.6271, 0.6271], ["Se", "16e", 0.3851, 0.3851, 0.3851], ["Se", "16e", 0.8675, 0.8675, 0.8675]], "relaxed_in": "r²SCAN", "starting_structure": "a guess, made by putting other elements into another crystal's structure, and relaxing or resizing it with learned potentials"}, "ground_state": {"method": "r²SCAN", "program": "dft", "energy_above_hull_meV_per_atom": 1}, "notes_on_the_results": {"notes": ["By their coarse meshes of k-points, the list's energies can be several meV off.", "This is the lowest state found from ten collinear starts. The list's distances and energies, per Mn or Cr atom, are from rougher runs with fewer k-points, on the structure relaxed from parallel spins. With the two compared states relaxed and with the full k-points, the best other state lies 36 meV per Mn or Cr atom higher. The list leaves out further states, from +49 up.", "The Mn ions lie on a symmetry axis and, by a rough count from the net moment, may have their d level partly filled, and no run started from a Jahn–Teller distortion that alternates from ion to ion. So r²SCAN could have missed a gap that needs such a distortion, or an order of the orbitals or charges.", "The ground state's Fermi level lies about 0.5 eV below a gap of about 0.5 eV, with 1 hole between them for every 14 atoms. It is a half-metal, with its gap in the minority spin."]}}